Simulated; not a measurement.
{"material": "Pa-3 SrN₂O₆(100) on Fm-3m SrTe(100)", "family": "junctions of semiconductors and insulators", "design": {"substrate": "SrTe", "film": "SrN2O6", "fit": 1}, "method": "One abrupt interface between two stoichiometric slabs in vacuum, at 0 K, with the film strained to the substrate. Indices are on the axes of each space group's standard setting. Each crystal was relaxed beforehand in r²SCAN+rVV10 in VASP. The learned potential PET-MAD ranked its faces and endings, and with D3 chose the arrangement, and but for magnetic metals and some other magnets set the film's thinning and inner displacements and each slab's far face, which DFT holds as they are. r²SCAN+rVV10 in our DFT code (PAW, 480 eV, dipole correction) relaxed up to 6 Å on each side of the interface, and the same atoms of each slab alone, for up to three pairs of endings. The values are those of the pair with the highest work of separation less the cost of its two cuts, which is the potential's less what the bare slabs gain in DFT. Band edges are those of the unstrained bulk crystals in HSE06, plus any spin–orbit shift from r²SCAN in VASP, lined up by the atoms' potentials in each slab's middle, and followed to the interface along any field there.", "check_against_measurements": {"summary": "The valence offsets were compared with published measurements on 103 pairs, whatever face was measured, and the conduction offsets on 40, many of them derived from measured gaps. They were 0.91 and 0.93 eV off (root mean square). Half of the valence offsets were within 0.38 eV, but 19 missed by over 1 eV, and the worst by 3.9 eV. Sorted afterwards, those with a face that is said to be made neutral by a partly filled plane, or with a warning of a field, did no better than predicting no change, and those with a gap of over 6 eV were about 1.2 eV off. The work and the dipole are unchecked. About a fifth of the library was added after this comparison: most of its magnets, ordered alloys and semimetals, every crystal of over 24 atoms, and those with Pr, Nd or a noble gas.", "properties": {"valence offset": {"bar": "missed, with a mean error in a change of 0.92 eV, against a bar of 0.35 and 1.76 for predicting no change", "least_change_taken_as_resolved": "0.95 eV"}, "conduction offset": {"bar": "missed, with a mean error in a change of 0.70 eV, against a bar of 0.35 and 1.42 for predicting no change", "least_change_taken_as_resolved": "0.95 eV"}}}, "known_limit": "Our DFT code often warns that a k-mesh, which is shifted off Γ, lacks the crystal's symmetry. For 107 bulk crystals with that warning, the HSE06 gaps were within 0.1 eV of VASP's. Its effect on the slabs is untested.", "warnings": ["Only those faces of SrN₂O₆ that have small cells were tried, so it may have one of lower energy.", "Nothing tests how far the two crystals would react in time, or whether this interface could be grown. Other faces, endings or oxygen contents can give very different values."], "caution": "Some of these results are doubtful; see the notes after them.", "substrate": {"formula": "SrTe", "space_group": "Fm-3m", "lattice_lengths_A": [6.679, 6.679, 6.679], "face": "(100)", "cells_in_the_ending": 1, "outer_planes_before_relaxing": "SrTe, SrTe at 3.3 Å", "on_the_relaxed_bare_face": "each element's outermost atom lies at a depth of 0.0 Å for Te and 0.1 Å for Sr", "hse06_gap_eV": 2.2, "r2scan_rvv10_gap_without_spin_orbit_coupling_eV": 2.1, "spin_orbit_coupling_included": true, "bare_ionisation_energy_eV": 4.62, "bare_electron_affinity_eV": 2.42}, "film": {"formula": "SrN2O6", "space_group": "Pa-3", "lattice_lengths_A": [7.684, 7.684, 7.684], "face": "(100)", "cells_in_the_ending": 1, "outer_planes_before_relaxing": "O₄, N₂ at 0.5 Å, Sr₂O₂ at 1.7 Å, O₂ at 1.9 Å", "on_the_relaxed_bare_face": "each element's outermost atom lies at a depth of 0.0 Å for O, 0.6 Å for N and 2.0 Å for Sr", "note": "The lattice lengths are the unstrained crystal's, and the bare levels the strained film's.", "hse06_gap_eV": 5.78, "r2scan_rvv10_gap_without_spin_orbit_coupling_eV": 4.31, "spin_orbit_coupling_included": true, "bare_ionisation_energy_eV": 9.64, "bare_electron_affinity_eV": 3.86}, "fit": "2 cells of SrN₂O₆(100) on 5 of SrTe(100), with [01-1] along [01-3], in 111.5 Å² and 240 atoms; the film is strained by −2.8% and −2.8% in the plane and +5.6% along its normal", "values": {"valence_offset_eV": -5.0, "conduction_offset_eV": -1.42, "work_of_separation_J_per_m2": 0.29, "shortest_distance_across_A": 2.62, "interface_dipole_eV": 0.03, "alignment": "staggered (type II), with the lower conduction edge in SrN₂O₆ and the higher valence edge in SrTe"}, "standard_errors": {}, "definitions": {"valence_offset_eV": "The film's valence edge less the substrate's.", "conduction_offset_eV": "The film's conduction edge less the substrate's.", "work_of_separation_J_per_m2": "The energy to part the interface into two relaxed slabs, with the film still strained.", "shortest_distance_across_A": "The shortest distance between an atom of the substrate and one of the film.", "interface_dipole_eV": "How far joining raises the film's levels against the substrate's, from where a common vacuum level puts them."}, "search": ["the learned potential PET-MAD, with D3's dispersion, relaxed 32 placings, and has a work of separation of 0.49 J/m² for this one", "SrTe ends, before relaxing and in one cell of its face, in SrTe, SrTe at 3.3 Å", "SrN₂O₆ ends, before relaxing and in one cell of its face, in O₄, N₂ at 0.5 Å, Sr₂O₂ at 1.7 Å, O₂ at 1.9 Å"], "other_endings": [], "bonding": "shortest distance across 2.62 Å (O–Sr, the film's atom first); contacts within 1.17 times their covalent radii and 0.7 Å of both atoms' shortest: O–Sr 5.4 per nm² at 2.62–3.04 Å", "structure": {"cell_A": [[4.723, 9.446, 0.0], [-9.446, 4.723, 0.0], [0.0, 0.0, 53.76]], "symbols": "Sr Te Sr Te Sr Te Sr Te Sr Te Sr Te Sr Te Sr Te Sr Te Sr Te Sr Te Sr Te Sr Te Sr Te Sr Te Sr Te Sr Te Sr Te Sr Te Sr Te Sr Te Sr Te Sr Te Sr Te Sr Te Sr Te Sr Te Sr Te Sr Te Sr Te O O O O N N O O Sr Sr O O N N O O O O O O O O N N O O Sr Sr O O N N O O O O O O O O N N O O Sr Sr O O N N O O O O O O O O N N O O Sr Sr O O N N O O O O O O O O N N O O Sr Sr O O N N O O O O O O O O N N O O Sr Sr O O N N O O O O O O O O N N O O Sr Sr O O N N O O O O O O O O N N O O Sr Sr O O N N O O O O O O O O N N O O Sr Sr O O N N O O O O O O O O N N O O Sr Sr O O N N O O O O", "substrate_atoms": 60, "positions_from_the_learned_potential_A": [[-2.36, 7.09, 7.32], [-4.72, 4.73, 7.2], [-4.72, 4.73, 10.54], [-2.36, 7.09, 10.58], [-2.36, 7.08, 13.89], [-4.72, 4.72, 13.89], [-4.72, 4.72, 17.23], [-2.36, 7.08, 17.23], [-2.33, 7.11, 20.54], [-4.72, 4.75, 20.52], [-4.66, 4.8, 23.95], [-2.33, 7.18, 23.73], [-2.36, 11.81, 7.32], [-4.72, 9.45, 7.2], [-4.72, 9.45, 10.54], [-2.36, 11.81, 10.58], [-2.36, 11.81, 13.89], [-4.72, 9.45, 13.89], [-4.72, 9.45, 17.23], [-2.36, 11.81, 17.23], [-2.32, 11.8, 20.64], [-4.73, 9.47, 20.49], [-4.71, 9.4, 23.8], [-2.29, 11.76, 23.9], [-7.08, 7.09, 7.32], [-9.44, 4.73, 7.2], [-9.44, 4.73, 10.54], [-7.08, 7.09, 10.58], [-7.08, 7.08, 13.89], [-9.45, 4.72, 13.89], [0.0, 0.0, 17.23], [-7.08, 7.08, 17.23], [-7.1, 7.09, 20.6], [-4.72, 14.15, 20.53], [-4.68, 14.14, 23.95], [-7.16, 7.15, 23.83], [2.37, 7.09, 7.32], [0.0, 4.73, 7.2], [0.01, 4.73, 10.54], [2.36, 7.09, 10.58], [2.36, 7.08, 13.89], [0.0, 4.72, 13.89], [0.0, 4.72, 17.23], [2.36, 7.08, 17.23], [2.36, 7.1, 20.66], [0.0, 4.74, 20.51], [-0.07, 4.77, 23.95], [2.41, 7.04, 23.99], [-2.36, 2.36, 7.32], [0.0, 9.45, 7.2], [0.01, 9.45, 10.54], [-2.36, 2.37, 10.58], [-2.36, 2.36, 13.89], [0.0, 9.45, 13.89], [0.0, 9.45, 17.23], [-2.36, 2.36, 17.23], [-2.35, 2.37, 20.62], [0.03, 9.46, 20.53], [0.06, 9.46, 24.12], [-2.35, 2.4, 23.85], [-1.54, 11.52, 46.56], [-2.61, 3.07, 46.51], [-2.12, 9.44, 46.34], [-4.34, 4.36, 46.23], [-3.62, 3.41, 45.89], [-2.08, 10.6, 45.94], [-3.93, 2.76, 44.83], [-2.62, 10.88, 44.8], [-1.59, 1.55, 44.57], [-6.3, 3.83, 44.54], [-8.93, 4.56, 44.55], [-5.69, 6.48, 44.54], [-4.45, 13.51, 43.42], [-6.15, 6.75, 43.4], [-5.84, 7.81, 42.84], [-3.57, 12.84, 42.84], [-6.92, 5.94, 42.84], [3.89, 8.97, 42.88], [-4.38, 10.19, 42.45], [-0.95, 11.8, 42.33], [-4.68, 4.28, 42.36], [-2.43, 9.25, 42.33], [-4.89, 3.18, 41.81], [-3.3, 10.01, 41.85], [-4.3, 2.9, 40.74], [-3.09, 10.58, 40.76], [-7.5, 7.41, 40.59], [-5.15, 12.13, 40.58], [-8.37, 4.84, 40.42], [-4.83, 6.61, 40.41], [-7.8, 4.61, 39.31], [-4.71, 7.22, 39.3], [-3.18, 12.93, 38.77], [-5.69, 7.8, 38.79], [-3.6, 7.24, 38.72], [-7.13, 5.51, 38.75], [-1.22, 11.41, 38.35], [-2.42, 3.69, 38.38], [-1.96, 9.4, 38.31], [-4.51, 4.26, 38.32], [-3.53, 3.67, 37.8], [-1.87, 10.52, 37.78], [-3.66, 3.07, 36.7], [-2.45, 10.74, 36.67], [-1.6, 1.51, 36.52], [-6.32, 3.87, 36.53], [-9.0, 4.68, 36.35], [-5.48, 6.44, 36.36], [-4.4, 13.51, 35.24], [-6.05, 6.68, 35.25], [-5.94, 7.81, 34.73], [-3.42, 12.93, 34.73], [-6.7, 5.78, 34.69], [3.93, 8.75, 34.67], [-4.33, 9.96, 34.32], [-0.81, 11.67, 34.31], [-4.79, 4.25, 34.24], [-2.24, 9.38, 34.26], [-4.88, 3.12, 33.73], [-3.21, 9.97, 33.75], [-4.3, 2.9, 32.62], [-3.09, 10.58, 32.64], [-7.5, 7.41, 32.47], [-5.15, 12.13, 32.47], [-8.47, 4.94, 32.2], [-4.99, 6.52, 32.29], [-7.93, 4.65, 31.11], [-4.68, 7.11, 31.23], [-3.43, 12.98, 30.58], [-5.5, 7.83, 30.64], [-3.51, 6.97, 30.76], [-7.15, 5.45, 30.56], [-1.18, 11.33, 30.16], [-2.57, 3.66, 30.1], [-1.84, 9.27, 30.01], [-4.59, 4.44, 30.17], [-3.71, 3.78, 29.6], [-1.75, 10.43, 29.52], [-3.97, 3.2, 28.51], [-2.24, 10.66, 28.38], [-1.82, 1.68, 28.53], [-6.53, 3.91, 28.5], [-8.86, 5.23, 28.2], [-5.5, 6.38, 28.19], [-9.09, 4.91, 27.02], [-5.24, 6.3, 26.96], [-4.68, 7.26, 26.39], [-3.59, 13.57, 26.42], [-5.56, 5.26, 26.35], [-0.65, 0.64, 26.43], [0.82, 4.44, 46.56], [-4.97, 10.16, 46.51], [0.24, 2.35, 46.34], [2.74, 6.72, 46.23], [-5.98, 10.5, 45.89], [0.28, 3.52, 45.94], [-6.29, 9.85, 44.83], [-0.26, 3.8, 44.8], [-3.95, 8.63, 44.57], [0.79, 6.19, 44.54], [-1.85, 6.93, 44.55], [1.39, 8.84, 44.54], [-2.08, 6.42, 43.42], [0.93, 9.11, 43.4], [1.25, 10.17, 42.84], [-1.21, 5.75, 42.84], [0.16, 8.3, 42.84], [-3.19, 6.6, 42.88], [-2.02, 3.11, 42.45], [1.41, 4.72, 42.33], [2.4, 6.64, 42.36], [-0.07, 2.17, 42.33], [2.2, 5.54, 41.81], [-0.94, 2.92, 41.85], [-6.66, 9.98, 40.74], [-0.72, 3.5, 40.76], [-0.42, 9.77, 40.59], [-2.79, 5.04, 40.58], [-1.28, 7.2, 40.42], [2.25, 8.97, 40.41], [-0.72, 6.97, 39.31], [2.38, 9.58, 39.3], [-0.81, 5.85, 38.77], [1.4, 10.16, 38.79], [3.49, 9.6, 38.72], [-0.05, 7.87, 38.75], [1.14, 4.33, 38.35], [-4.78, 10.77, 38.38], [0.41, 2.31, 38.31], [2.58, 6.62, 38.32], [-5.89, 10.76, 37.8], [0.49, 3.44, 37.78], [-6.02, 10.15, 36.7], [-0.09, 3.66, 36.67], [-3.96, 8.6, 36.52], [0.76, 6.24, 36.53], [-1.91, 7.04, 36.35], [1.61, 8.8, 36.36], [-2.04, 6.43, 35.24], [1.04, 9.04, 35.25], [1.15, 10.17, 34.73], [-1.05, 5.85, 34.73], [0.38, 8.14, 34.69], [-3.16, 6.39, 34.67], [-1.96, 2.88, 34.32], [1.55, 4.59, 34.31], [2.29, 6.61, 34.24], [0.12, 2.3, 34.26], [2.2, 5.48, 33.73], [-0.85, 2.89, 33.75], [-6.66, 9.98, 32.62], [-0.72, 3.5, 32.64], [-0.42, 9.77, 32.47], [-2.79, 5.04, 32.47], [-1.11, 7.24, 32.21], [2.17, 9.0, 32.19], [-0.57, 6.88, 31.14], [2.35, 9.57, 31.1], [-0.86, 5.79, 30.62], [1.46, 10.31, 30.63], [3.41, 9.39, 30.46], [0.27, 7.63, 30.58], [1.38, 4.13, 30.11], [-4.58, 10.41, 30.08], [0.08, 2.41, 30.23], [2.95, 6.66, 29.96], [-5.65, 10.62, 29.48], [0.5, 3.41, 29.62], [-5.87, 10.05, 28.37], [0.01, 3.7, 28.49], [-3.78, 8.33, 28.63], [0.85, 6.24, 28.46], [-1.82, 6.55, 27.9], [1.72, 8.73, 28.07], [-1.77, 5.69, 26.96], [0.96, 9.1, 27.14], [1.01, 10.28, 26.73], [-0.63, 5.45, 26.44], [0.17, 8.28, 26.63], [-2.77, 5.1, 26.59]], "relaxed_positions_A": [[-2.36, 7.09, 7.32], [-4.72, 4.73, 7.2], [-4.72, 4.73, 10.54], [-2.36, 7.09, 10.58], [-2.36, 7.08, 13.89], [-4.72, 4.72, 13.89], [-4.72, 4.72, 17.23], [-2.36, 7.08, 17.23], [-2.37, 7.1, 20.57], [-4.75, 4.73, 20.55], [-4.76, 4.75, 23.84], [-2.4, 7.16, 23.89], [-2.36, 11.81, 7.32], [-4.72, 9.45, 7.2], [-4.72, 9.45, 10.54], [-2.36, 11.81, 10.58], [-2.36, 11.81, 13.89], [-4.72, 9.45, 13.89], [-4.72, 9.45, 17.23], [-2.36, 11.81, 17.23], [-2.35, 11.78, 20.6], [-4.76, 9.45, 20.54], [-4.79, 9.38, 23.77], [-2.34, 11.71, 23.95], [-7.08, 7.09, 7.32], [-9.44, 4.73, 7.2], [-9.44, 4.73, 10.54], [-7.08, 7.09, 10.58], [-7.08, 7.08, 13.89], [-9.45, 4.72, 13.89], [0.0, 0.0, 17.23], [-7.08, 7.08, 17.23], [-7.13, 7.07, 20.57], [-4.75, 14.13, 20.56], [-4.73, 14.09, 23.86], [-7.24, 7.11, 23.89], [2.37, 7.09, 7.32], [0.0, 4.73, 7.2], [0.01, 4.73, 10.54], [2.36, 7.09, 10.58], [2.36, 7.08, 13.89], [0.0, 4.72, 13.89], [0.0, 4.72, 17.23], [2.36, 7.08, 17.23], [2.33, 7.07, 20.63], [-0.02, 4.73, 20.57], [-0.13, 4.74, 23.9], [2.36, 7.0, 24.24], [-2.36, 2.36, 7.32], [0.0, 9.45, 7.2], [0.01, 9.45, 10.54], [-2.36, 2.37, 10.58], [-2.36, 2.36, 13.89], [0.0, 9.45, 13.89], [0.0, 9.45, 17.23], [-2.36, 2.36, 17.23], [-2.38, 2.36, 20.6], [0.01, 9.43, 20.61], [0.01, 9.44, 24.01], [-2.39, 2.38, 23.92], [-1.53, 11.52, 46.38], [-2.6, 3.07, 46.33], [-2.11, 9.44, 46.15], [-4.33, 4.36, 46.05], [-3.61, 3.42, 45.71], [-2.07, 10.61, 45.75], [-3.92, 2.76, 44.65], [-2.61, 10.88, 44.62], [-1.58, 1.55, 44.39], [-6.28, 3.83, 44.35], [-8.92, 4.57, 44.37], [-5.68, 6.48, 44.36], [-4.43, 13.51, 43.24], [-6.14, 6.75, 43.22], [-5.83, 7.81, 42.65], [-3.56, 12.84, 42.66], [-6.91, 5.94, 42.66], [3.9, 8.97, 42.7], [-4.37, 10.19, 42.27], [-0.94, 11.8, 42.15], [-4.67, 4.28, 42.18], [-2.42, 9.25, 42.15], [-4.88, 3.18, 41.63], [-3.29, 10.01, 41.67], [-4.29, 2.9, 40.56], [-3.08, 10.58, 40.58], [-7.49, 7.41, 40.4], [-5.14, 12.13, 40.4], [-8.36, 4.84, 40.23], [-4.82, 6.61, 40.23], [-7.79, 4.61, 39.12], [-4.7, 7.22, 39.12], [-3.16, 12.93, 38.59], [-5.68, 7.8, 38.61], [-3.59, 7.24, 38.54], [-7.12, 5.51, 38.57], [-1.21, 11.41, 38.17], [-2.41, 3.69, 38.2], [-1.94, 9.4, 38.13], [-4.49, 4.26, 38.14], [-3.52, 3.67, 37.62], [-1.86, 10.52, 37.6], [-3.65, 3.07, 36.52], [-2.44, 10.74, 36.49], [-1.59, 1.51, 36.34], [-6.31, 3.88, 36.34], [-8.98, 4.68, 36.17], [-5.47, 6.44, 36.17], [-4.39, 13.51, 35.06], [-6.03, 6.68, 35.07], [-5.93, 7.81, 34.54], [-3.4, 12.93, 34.55], [-6.69, 5.78, 34.51], [3.94, 8.75, 34.49], [-4.31, 9.96, 34.14], [-0.8, 11.67, 34.12], [-4.78, 4.25, 34.06], [-2.23, 9.38, 34.08], [-4.87, 3.12, 33.55], [-3.2, 9.98, 33.56], [-4.29, 2.9, 32.44], [-3.08, 10.58, 32.46], [-7.49, 7.41, 32.29], [-5.14, 12.13, 32.28], [-8.42, 4.94, 32.11], [-4.94, 6.56, 32.15], [-7.87, 4.63, 31.02], [-4.65, 7.15, 31.08], [-3.38, 12.97, 30.5], [-5.47, 7.88, 30.52], [-3.5, 6.98, 30.58], [-7.08, 5.43, 30.47], [-1.17, 11.33, 30.13], [-2.54, 3.65, 30.02], [-1.84, 9.28, 29.96], [-4.55, 4.43, 30.12], [-3.7, 3.74, 29.54], [-1.75, 10.44, 29.48], [-3.98, 3.13, 28.48], [-2.24, 10.68, 28.35], [-1.76, 1.74, 28.33], [-6.5, 3.91, 28.32], [-8.86, 5.19, 28.16], [-5.45, 6.36, 28.15], [-9.09, 4.82, 26.98], [-5.26, 6.31, 26.89], [-4.8, 7.3, 26.3], [-3.6, 13.46, 26.41], [-5.55, 5.26, 26.28], [-0.63, 0.57, 26.36], [0.83, 4.44, 46.38], [-4.96, 10.16, 46.33], [0.26, 2.35, 46.15], [2.75, 6.72, 46.05], [-5.97, 10.5, 45.71], [0.29, 3.52, 45.75], [-6.28, 9.85, 44.65], [-0.25, 3.8, 44.62], [-3.94, 8.64, 44.39], [0.8, 6.19, 44.35], [-1.84, 6.93, 44.37], [1.41, 8.84, 44.36], [-2.07, 6.42, 43.24], [0.94, 9.11, 43.22], [1.26, 10.17, 42.65], [-1.2, 5.75, 42.66], [0.17, 8.31, 42.66], [-3.18, 6.61, 42.7], [-2.0, 3.11, 42.27], [1.43, 4.72, 42.15], [2.41, 6.65, 42.18], [-0.06, 2.17, 42.15], [2.21, 5.54, 41.63], [-0.93, 2.92, 41.67], [-6.65, 9.98, 40.56], [-0.71, 3.5, 40.58], [-0.41, 9.77, 40.4], [-2.78, 5.05, 40.4], [-1.27, 7.2, 40.23], [2.26, 8.97, 40.23], [-0.71, 6.97, 39.12], [2.39, 9.58, 39.12], [-0.8, 5.85, 38.59], [1.41, 10.16, 38.61], [3.5, 9.6, 38.54], [-0.04, 7.87, 38.57], [1.16, 4.33, 38.17], [-4.77, 10.77, 38.2], [0.42, 2.31, 38.13], [2.59, 6.63, 38.14], [-5.88, 10.76, 37.62], [0.5, 3.44, 37.6], [-6.01, 10.15, 36.52], [-0.08, 3.66, 36.49], [-3.95, 8.6, 36.34], [0.77, 6.24, 36.34], [-1.9, 7.04, 36.17], [1.62, 8.8, 36.17], [-2.03, 6.43, 35.06], [1.05, 9.04, 35.07], [1.16, 10.17, 34.54], [-1.04, 5.85, 34.55], [0.39, 8.14, 34.51], [-3.15, 6.39, 34.49], [-1.95, 2.88, 34.14], [1.57, 4.59, 34.12], [2.3, 6.61, 34.06], [0.13, 2.3, 34.08], [2.22, 5.48, 33.55], [-0.84, 2.89, 33.56], [-6.65, 9.98, 32.44], [-0.71, 3.5, 32.46], [-0.41, 9.77, 32.29], [-2.78, 5.05, 32.28], [-1.11, 7.26, 32.08], [2.16, 8.98, 32.07], [-0.54, 6.86, 31.02], [2.38, 9.59, 30.98], [-0.82, 5.73, 30.58], [1.5, 10.34, 30.52], [3.47, 9.44, 30.4], [0.27, 7.59, 30.42], [1.44, 4.17, 30.05], [-4.55, 10.41, 30.04], [0.16, 2.42, 30.14], [3.0, 6.7, 29.89], [-5.6, 10.63, 29.41], [0.56, 3.44, 29.54], [-5.82, 10.06, 28.31], [0.07, 3.74, 28.42], [-3.7, 8.34, 28.38], [0.99, 6.3, 28.17], [-1.71, 6.64, 27.95], [1.79, 8.8, 28.04], [-1.78, 5.7, 27.08], [0.96, 9.17, 27.15], [1.0, 10.35, 26.74], [-0.71, 5.41, 26.47], [0.17, 8.34, 26.66], [-2.83, 5.13, 26.85]], "largest_force_eV_per_A": 0.214}, "notes_on_the_results": {"warnings": ["The joined cell has rearranged, moving an atom of O in SrN₂O₆ by 1.4 Å, and another search could end elsewhere.", "In the joined cell, through much of the slab of SrN₂O₆, some distances between neighbours have changed by about 0.3 Å beyond any strain, so it may no longer have the structure that is named."]}, "run_times": ["structure search with the learned potential PET-MAD and D3 (240 atoms): 1,386 s on 16 vCPUs (AMD EPYC).", "r²SCAN+rVV10 potentials and edges of a bulk crystal in our DFT code, 2 runs (2 to 36 atoms): 6 to 7 s each on 16 vCPUs (AMD EPYC).", "HSE06 band edges of a bulk crystal in our DFT code (2 atoms): 7 s on 16 vCPUs (AMD EPYC).", "HSE06 band edges of a bulk crystal in our DFT code (36 atoms): 16 s on 60 vCPUs (AMD EPYC).", "r²SCAN+rVV10 relaxation of a slab in our DFT code, 3 runs (60 to 240 atoms): 61 to 3,021 s each on 16 vCPUs (AMD EPYC, Intel Xeon).", "r²SCAN+rVV10 single point of a slab in our DFT code, 3 runs (60 to 240 atoms): 18 to 193 s each on 16 vCPUs (AMD EPYC)."]}